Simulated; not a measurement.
{"series": "Diffusion of H along the Σ9 (221)[1-10] symmetric tilt boundary of metals", "what_changes": "the host", "about": "These values are gathered from the members' own records, and the series may have further members that aren't given here. A pair of members is compared in the methods that have both. The methods disagree on it if two put it in opposite orders, each by more than any stated margin, and it's otherwise too close to tell if one is within that margin. Signs are counted likewise. A percentage is null where the mean size is within the margin. Agreement between methods doesn't show that they're right.", "quantities": [{"quantity": "activation energy in the easiest direction, in eV", "methods_and_checks": [{"for": ["Al (fcc)", "Cu (fcc)", "Mo (bcc)", "Rh (fcc)", "Ag (fcc)", "W (bcc)", "Ir (fcc)", "Au (fcc)"], "about": "r²SCAN forms and saddles in the DFT code, from a learned potential's search, with the other methods as single points on those structures, scaled to their own lattices. They're at 0 K, with one defect in a small periodic cell. Each activation energy counts from the lowest state in its own cell, so a boundary that binds the mover can have a higher one than the crystal and still carry more. H, B, C, N and O were made to travel only as interstitials. This sort missed its lab check, of activation energies in metals. Differences between guests in one metal were off by 0.41 eV, or 148% of their measured size. Differences between metals' self-diffusion were off by 0.50 eV, or 54% of their measured size. Most guests' measurements are of the triple product, which includes segregation, and were compared with the route's top over the guest in the perfect crystal. The median of three of our higher-energy boundaries stood for a polycrystal. Each was taken in its easiest direction, though a real polycrystal needs the harder ones too."}, {"for": ["Co (fcc)"], "about": "Each activation energy counts from the lowest state in its own cell, so a boundary that binds the mover can have a higher one than the crystal and still carry more. H, B, C, N and O were made to travel only as interstitials. This sort missed its lab check, of activation energies in metals. Differences between guests in one metal were off by 0.41 eV, or 148% of their measured size. Differences between metals' self-diffusion were off by 0.50 eV, or 54% of their measured size. Most guests' measurements are of the triple product, which includes segregation, and were compared with the route's top over the guest in the perfect crystal. The median of three of our higher-energy boundaries stood for a polycrystal. Each was taken in its easiest direction, though a real polycrystal needs the harder ones too."}], "members": [{"member": "Al (fcc)", "r²SCAN": 0.14, "PBEsol": 0.09, "RPBE": 0.13}, {"member": "Co (fcc)"}, {"member": "Cu (fcc)", "r²SCAN": 0.16, "PBEsol": 0.12, "RPBE": 0.15}, {"member": "Mo (bcc)", "r²SCAN": 0.51, "PBEsol": 0.54, "RPBE": 0.5}, {"member": "Rh (fcc)", "r²SCAN": 0.11, "PBEsol": 0.11, "RPBE": 0.09}, {"member": "Ag (fcc)", "r²SCAN": 0.14, "PBEsol": 0.13, "RPBE": 0.14}, {"member": "W (bcc)", "r²SCAN": 0.45, "PBEsol": 0.45, "RPBE": 0.39}, {"member": "Ir (fcc)", "r²SCAN": 0.2, "PBEsol": 0.18, "RPBE": 0.17}, {"member": "Au (fcc)", "r²SCAN": 0.11, "PBEsol": 0.11, "RPBE": 0.1}]}, {"quantity": "segregation energy of the lowest state, in eV (negative where it's bound)", "methods_and_checks": [{"for": ["Al (fcc)", "Cu (fcc)", "Mo (bcc)", "Rh (fcc)", "Ag (fcc)", "W (bcc)", "Ir (fcc)", "Au (fcc)"], "about": "r²SCAN forms and saddles in the DFT code, from a learned potential's search, with the other methods as single points on those structures, scaled to their own lattices. They're at 0 K, with one defect in a small periodic cell. Each activation energy counts from the lowest state in its own cell, so a boundary that binds the mover can have a higher one than the crystal and still carry more. H, B, C, N and O were made to travel only as interstitials. This sort missed its lab check, of activation energies in metals. Differences between guests in one metal were off by 0.41 eV, or 148% of their measured size. Differences between metals' self-diffusion were off by 0.50 eV, or 54% of their measured size. Most guests' measurements are of the triple product, which includes segregation, and were compared with the route's top over the guest in the perfect crystal. The median of three of our higher-energy boundaries stood for a polycrystal. Each was taken in its easiest direction, though a real polycrystal needs the harder ones too."}, {"for": ["Co (fcc)"], "about": "Each activation energy counts from the lowest state in its own cell, so a boundary that binds the mover can have a higher one than the crystal and still carry more. H, B, C, N and O were made to travel only as interstitials. This sort missed its lab check, of activation energies in metals. Differences between guests in one metal were off by 0.41 eV, or 148% of their measured size. Differences between metals' self-diffusion were off by 0.50 eV, or 54% of their measured size. Most guests' measurements are of the triple product, which includes segregation, and were compared with the route's top over the guest in the perfect crystal. The median of three of our higher-energy boundaries stood for a polycrystal. Each was taken in its easiest direction, though a real polycrystal needs the harder ones too."}], "members": [{"member": "Al (fcc)", "r²SCAN": -0.39, "PBEsol": -0.32, "RPBE": -0.32}, {"member": "Co (fcc)"}, {"member": "Cu (fcc)", "r²SCAN": -0.2, "PBEsol": -0.18, "RPBE": -0.15}, {"member": "Mo (bcc)", "r²SCAN": -0.89, "PBEsol": -0.92, "RPBE": -0.84}, {"member": "Rh (fcc)", "r²SCAN": -0.34, "PBEsol": -0.34, "RPBE": -0.27}, {"member": "Ag (fcc)", "r²SCAN": -0.19, "PBEsol": -0.17, "RPBE": -0.15}, {"member": "W (bcc)", "r²SCAN": -0.96, "PBEsol": -0.99, "RPBE": -0.91}, {"member": "Ir (fcc)", "r²SCAN": -0.87, "PBEsol": -0.82, "RPBE": -0.78}, {"member": "Au (fcc)", "r²SCAN": -0.3, "PBEsol": -0.35, "RPBE": -0.25}]}, {"quantity": "activation energy in the easiest direction less the perfect crystal's, in eV", "methods_and_checks": [{"for": ["Al (fcc)", "Cu (fcc)", "Mo (bcc)", "Rh (fcc)", "Ag (fcc)", "W (bcc)", "Ir (fcc)", "Au (fcc)"], "about": "r²SCAN forms and saddles in the DFT code, from a learned potential's search, with the other methods as single points on those structures, scaled to their own lattices. They're at 0 K, with one defect in a small periodic cell. Each activation energy counts from the lowest state in its own cell, so a boundary that binds the mover can have a higher one than the crystal and still carry more. H, B, C, N and O were made to travel only as interstitials. This sort missed its lab check, of activation energies in metals. Differences between guests in one metal were off by 0.41 eV, or 148% of their measured size. Differences between metals' self-diffusion were off by 0.50 eV, or 54% of their measured size. Most guests' measurements are of the triple product, which includes segregation, and were compared with the route's top over the guest in the perfect crystal. The median of three of our higher-energy boundaries stood for a polycrystal. Each was taken in its easiest direction, though a real polycrystal needs the harder ones too."}, {"for": ["Co (fcc)"], "about": "Each activation energy counts from the lowest state in its own cell, so a boundary that binds the mover can have a higher one than the crystal and still carry more. H, B, C, N and O were made to travel only as interstitials. This sort missed its lab check, of activation energies in metals. Differences between guests in one metal were off by 0.41 eV, or 148% of their measured size. Differences between metals' self-diffusion were off by 0.50 eV, or 54% of their measured size. Most guests' measurements are of the triple product, which includes segregation, and were compared with the route's top over the guest in the perfect crystal. The median of three of our higher-energy boundaries stood for a polycrystal. Each was taken in its easiest direction, though a real polycrystal needs the harder ones too."}], "members": [{"member": "Al (fcc)", "r²SCAN": -0.07, "PBEsol": -0.08, "RPBE": -0.05}, {"member": "Co (fcc)"}, {"member": "Cu (fcc)", "r²SCAN": -0.2, "PBEsol": -0.28, "RPBE": -0.16}, {"member": "Mo (bcc)", "r²SCAN": 0.34, "PBEsol": 0.38, "RPBE": 0.34}, {"member": "Rh (fcc)", "r²SCAN": -0.27, "PBEsol": -0.38, "RPBE": -0.29}, {"member": "Ag (fcc)", "r²SCAN": -0.03, "PBEsol": -0.12, "RPBE": 0.0}, {"member": "W (bcc)", "r²SCAN": 0.23, "PBEsol": 0.24, "RPBE": 0.19}, {"member": "Ir (fcc)", "r²SCAN": -0.11, "PBEsol": -0.25, "RPBE": -0.14}, {"member": "Au (fcc)", "r²SCAN": -0.06, "PBEsol": -0.02, "RPBE": -0.04}]}, {"quantity": "activation energy of that mover's dilute flux in the easiest direction less the perfect crystal's, in eV (with the segregation energy counted)", "methods_and_checks": [{"for": ["Al (fcc)", "Cu (fcc)", "Mo (bcc)", "Rh (fcc)", "Ag (fcc)", "W (bcc)", "Ir (fcc)", "Au (fcc)"], "about": "r²SCAN forms and saddles in the DFT code, from a learned potential's search, with the other methods as single points on those structures, scaled to their own lattices. They're at 0 K, with one defect in a small periodic cell. Each activation energy counts from the lowest state in its own cell, so a boundary that binds the mover can have a higher one than the crystal and still carry more. H, B, C, N and O were made to travel only as interstitials. This sort missed its lab check, of activation energies in metals. Differences between guests in one metal were off by 0.41 eV, or 148% of their measured size. Differences between metals' self-diffusion were off by 0.50 eV, or 54% of their measured size. Most guests' measurements are of the triple product, which includes segregation, and were compared with the route's top over the guest in the perfect crystal. The median of three of our higher-energy boundaries stood for a polycrystal. Each was taken in its easiest direction, though a real polycrystal needs the harder ones too."}, {"for": ["Co (fcc)"], "about": "Each activation energy counts from the lowest state in its own cell, so a boundary that binds the mover can have a higher one than the crystal and still carry more. H, B, C, N and O were made to travel only as interstitials. This sort missed its lab check, of activation energies in metals. Differences between guests in one metal were off by 0.41 eV, or 148% of their measured size. Differences between metals' self-diffusion were off by 0.50 eV, or 54% of their measured size. Most guests' measurements are of the triple product, which includes segregation, and were compared with the route's top over the guest in the perfect crystal. The median of three of our higher-energy boundaries stood for a polycrystal. Each was taken in its easiest direction, though a real polycrystal needs the harder ones too."}], "members": [{"member": "Al (fcc)", "r²SCAN": -0.47, "PBEsol": -0.4, "RPBE": -0.37}, {"member": "Co (fcc)"}, {"member": "Cu (fcc)", "r²SCAN": -0.4, "PBEsol": -0.46, "RPBE": -0.31}, {"member": "Mo (bcc)", "r²SCAN": -0.55, "PBEsol": -0.55, "RPBE": -0.5}, {"member": "Rh (fcc)", "r²SCAN": -0.61, "PBEsol": -0.72, "RPBE": -0.56}, {"member": "Ag (fcc)", "r²SCAN": -0.22, "PBEsol": -0.29, "RPBE": -0.15}, {"member": "W (bcc)", "r²SCAN": -0.73, "PBEsol": -0.75, "RPBE": -0.72}, {"member": "Ir (fcc)", "r²SCAN": -0.98, "PBEsol": -1.07, "RPBE": -0.92}, {"member": "Au (fcc)", "r²SCAN": -0.36, "PBEsol": -0.36, "RPBE": -0.29}]}]}